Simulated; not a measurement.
{"material": "P3₁21 Se(10-10) on P6₃mc CdSe(0001)A", "family": "junctions of semiconductors and insulators", "design": {"substrate": "CdSe", "film": "Se", "fit": 1}, "method": "One abrupt interface between two stoichiometric slabs in vacuum, at 0 K, with the film strained to the substrate. Indices are on the axes of each space group's standard setting. Each crystal was relaxed beforehand in r²SCAN+rVV10 in VASP. The learned potential PET-MAD ranked its faces and endings, and with D3 chose the arrangement, and but for magnetic metals and some other magnets set the film's thinning and inner displacements and each slab's far face, which DFT holds as they are. r²SCAN+rVV10 in our DFT code (PAW, 480 eV, dipole correction) relaxed up to 6 Å on each side of the interface, and the same atoms of each slab alone, for up to three pairs of endings. The values are those of the pair with the highest work of separation less the cost of its two cuts, which is the potential's less what the bare slabs gain in DFT. Band edges are those of the unstrained bulk crystals in HSE06, plus any spin–orbit shift from r²SCAN in VASP, lined up by the atoms' potentials in each slab's middle, and followed to the interface along any field there.", "check_against_measurements": {"summary": "The valence offsets were compared with published measurements on 103 pairs, whatever face was measured, and the conduction offsets on 40, many of them derived from measured gaps. They were 0.91 and 0.93 eV off (root mean square). Half of the valence offsets were within 0.38 eV, but 19 missed by over 1 eV, and the worst by 3.9 eV. Sorted afterwards, those with a face that is said to be made neutral by a partly filled plane, or with a warning of a field, did no better than predicting no change, and those with a gap of over 6 eV were about 1.2 eV off. The work and the dipole are unchecked. About a fifth of the library was added after this comparison: most of its magnets, ordered alloys and semimetals, every crystal of over 24 atoms, and those with Pr, Nd or a noble gas.", "properties": {"valence offset": {"bar": "missed, with a mean error in a change of 0.92 eV, against a bar of 0.35 and 1.76 for predicting no change", "least_change_taken_as_resolved": "0.95 eV"}, "conduction offset": {"bar": "missed, with a mean error in a change of 0.70 eV, against a bar of 0.35 and 1.42 for predicting no change", "least_change_taken_as_resolved": "0.95 eV"}}}, "warnings": ["Nothing tests how far the two crystals would react in time, or whether this interface could be grown. Other faces, endings or oxygen contents can give very different values."], "caution": "Some of these results are doubtful; see the notes after them.", "substrate": {"formula": "CdSe", "space_group": "P6_3mc", "lattice_lengths_A": [4.328, 4.328, 7.049], "face": "(0001)A", "cells_in_the_ending": 4, "outer_planes_before_relaxing": "Cd₃, Se₄ at 0.9 Å", "on_the_relaxed_bare_face": "each element's outermost atom lies at a depth of 0.0 Å for Se and 0.0 Å for Cd", "hse06_gap_eV": 1.46, "r2scan_rvv10_gap_without_spin_orbit_coupling_eV": 1.08, "spin_orbit_coupling_included": true, "bare_ionisation_energy_eV": 5.75, "bare_electron_affinity_eV": 4.29}, "film": {"formula": "Se", "space_group": "P3_121", "lattice_lengths_A": [4.312, 4.312, 5.031], "face": "(10-10)", "cells_in_the_ending": 1, "outer_planes_before_relaxing": "Se, Se at 0.9 Å, Se at 1.7 Å", "note": "The lattice lengths are the unstrained crystal's, and the bare levels the strained film's.", "hse06_gap_eV": 1.57, "r2scan_rvv10_gap_without_spin_orbit_coupling_eV": 1.09, "spin_orbit_coupling_included": true, "bare_ionisation_energy_eV": 5.41, "bare_electron_affinity_eV": 3.84}, "fit": "6 cells of Se(10-10) on 8 of CdSe(0001)A, with [1-210] along [11-20], in 129.8 Å² and 220 atoms; the film is strained by +0.4% and −0.7% in the plane and +0.6% along its normal", "values": {"valence_offset_eV": -0.06, "conduction_offset_eV": 0.06, "work_of_separation_J_per_m2": 0.31, "shortest_distance_across_A": 3.1, "interface_dipole_eV": -0.39, "alignment": "between types I and II, as the two valence edges are nearly level"}, "standard_errors": {}, "definitions": {"valence_offset_eV": "The film's valence edge less the substrate's.", "conduction_offset_eV": "The film's conduction edge less the substrate's.", "work_of_separation_J_per_m2": "The energy to part the interface into two relaxed slabs, with the film still strained.", "shortest_distance_across_A": "The shortest distance between an atom of the substrate and one of the film.", "interface_dipole_eV": "How far joining raises the film's levels against the substrate's, from where a common vacuum level puts them."}, "search": ["the learned potential PET-MAD, with D3's dispersion, relaxed 32 placings of 2 pairs of endings, and has a work of separation of 0.33 J/m² for this one", "CdSe(0001)A is made neutral by a partly filled outer plane, and ends, before relaxing and in 4 cells of its face, in Cd₃, Se₄ at 0.9 Å", "Se ends, before relaxing and in one cell of its face, in Se, Se at 0.9 Å, Se at 1.7 Å", "Se is chiral, and the search may have laid it in either hand"], "other_endings": ["in the same DFT with CdSe ending in Se, Cd₄ at 2.7 Å, which ranks 0.16 J/m² behind: valence offset +0.50 eV, conduction offset +0.62 eV, dipole −0.27 eV and work of separation 0.30 J/m², with a bare ionisation energy of 6.19 eV for CdSe and Se–Se nearest across (its joined cell's furthest atom, of Se, moved 2.33 Å; less sure, for a field in a slab, a rearranged joined cell, a rearranged bare slab and the start of a reaction or of mixing)"], "bonding": "shortest distance across 3.10 Å (Se–Cd, the film's atom first); contacts within 1.17 times their covalent radii and 0.7 Å of both atoms' shortest: none", "structure": {"cell_A": [[8.657, 0.0, 0.0], [0.0, 14.994, 0.0], [0.0, 0.0, 60.48]], "symbols": "Cd Se Se Se Se Cd Cd Cd Cd Se Se Se Se Cd Cd Cd Cd Se Se Se Se Cd Cd Cd Cd Se Se Se Se Cd Cd Cd Cd Se Se Se Se Cd Cd Cd Cd Se Se Se Se Cd Cd Cd Cd Se Se Se Se Cd Cd Cd Cd Se Se Se Se Cd Cd Cd Cd Se Se Se Se Cd Cd Cd Cd Se Se Se Se Cd Cd Cd Cd Se Se Se Se Cd Cd Cd Cd Se Se Se Se Cd Cd Cd Cd Se Se Se Se Cd Cd Cd Cd Se Se Se Se Cd Cd Cd Se Se Se Se Se Se Se Se Se Se Se Se Se Se Se Se Se Se Se Se Se Se Se Se Se Se Se Se Se Se Se Se Se Se Se Se Se Se Se Se Se Se Se Se Se Se Se Se Se Se Se Se Se Se Se Se Se Se Se Se Se Se Se Se Se Se Se Se Se Se Se Se Se Se Se Se Se Se Se Se Se Se Se Se Se Se Se Se Se Se Se Se Se Se Se Se Se Se Se Se Se Se Se Se Se Se Se Se", "substrate_atoms": 112, "positions_from_the_learned_potential_A": [[6.49, 3.73, 7.31], [6.5, 1.34, 8.34], [4.42, 4.94, 8.34], [2.17, 1.25, 8.1], [8.56, 4.95, 8.32], [2.17, 6.24, 9.0], [4.15, 2.38, 9.31], [6.49, 6.46, 9.31], [0.19, 2.4, 9.31], [2.16, 6.25, 11.72], [4.32, 2.49, 11.93], [6.49, 6.26, 11.93], [0.01, 2.49, 11.93], [6.49, 1.25, 12.73], [4.33, 5.0, 12.73], [2.16, 1.25, 12.73], [0.0, 5.0, 12.73], [6.49, 1.25, 15.38], [4.33, 5.0, 15.38], [2.16, 1.25, 15.38], [0.0, 5.0, 15.38], [2.16, 6.25, 16.26], [4.33, 2.5, 16.26], [6.49, 6.25, 16.26], [0.0, 2.5, 16.26], [2.16, 6.25, 18.91], [4.33, 2.5, 18.91], [6.49, 6.25, 18.91], [0.0, 2.5, 18.91], [6.49, 1.25, 19.78], [4.33, 5.0, 19.78], [2.16, 1.25, 19.78], [0.0, 5.0, 19.78], [6.49, 1.25, 22.43], [4.33, 5.0, 22.43], [2.16, 1.25, 22.43], [0.0, 5.0, 22.43], [2.16, 6.25, 23.31], [4.33, 2.5, 23.31], [6.49, 6.25, 23.31], [0.0, 2.5, 23.31], [2.19, 6.27, 25.92], [4.36, 2.49, 25.96], [6.5, 6.23, 25.97], [8.65, 2.5, 25.96], [6.51, 1.2, 26.89], [4.3, 5.0, 26.86], [2.18, 1.24, 26.78], [0.06, 5.01, 26.85], [6.58, 0.97, 29.51], [4.13, 5.08, 29.49], [2.21, 1.21, 29.45], [0.25, 5.13, 29.48], [4.54, 2.55, 29.74], [6.51, 6.05, 29.61], [8.57, 2.59, 29.76], [2.16, 11.23, 7.31], [2.17, 8.84, 8.34], [0.09, 12.44, 8.34], [6.5, 8.74, 8.1], [4.24, 12.45, 8.32], [6.5, 13.73, 9.0], [8.48, 9.88, 9.31], [2.16, 13.95, 9.31], [4.52, 9.9, 9.31], [6.49, 13.74, 11.72], [8.65, 9.99, 11.93], [2.16, 13.75, 11.93], [4.34, 9.99, 11.93], [2.16, 8.75, 12.73], [8.66, 12.5, 12.73], [6.49, 8.75, 12.73], [4.33, 12.5, 12.73], [2.16, 8.75, 15.38], [8.66, 12.5, 15.38], [6.49, 8.75, 15.38], [4.33, 12.5, 15.38], [6.49, 13.74, 16.26], [8.66, 10.0, 16.26], [2.16, 13.74, 16.26], [4.33, 10.0, 16.26], [6.49, 13.74, 18.91], [8.66, 10.0, 18.91], [2.16, 13.74, 18.91], [4.33, 10.0, 18.91], [2.16, 8.75, 19.78], [8.66, 12.5, 19.78], [6.49, 8.75, 19.78], [4.33, 12.5, 19.78], [2.16, 8.75, 22.43], [8.66, 12.5, 22.43], [6.49, 8.75, 22.43], [4.33, 12.5, 22.43], [6.49, 13.74, 23.31], [8.66, 10.0, 23.31], [2.16, 13.74, 23.31], [4.33, 10.0, 23.31], [6.43, 13.75, 25.9], [0.03, 9.97, 25.96], [2.1, 13.72, 25.95], [4.32, 9.98, 25.96], [2.18, 8.72, 26.93], [8.55, 12.48, 26.82], [6.51, 8.76, 26.81], [4.29, 12.49, 26.82], [2.21, 8.6, 29.56], [8.28, 12.63, 29.43], [6.54, 8.76, 29.48], [4.44, 12.68, 29.43], [0.15, 10.14, 29.85], [2.02, 13.52, 29.62], [4.26, 10.14, 29.85], [3.39, 8.65, 53.17], [1.97, 10.35, 52.38], [3.41, 12.0, 51.47], [1.26, 8.75, 49.28], [4.14, 10.43, 48.43], [1.29, 12.09, 47.57], [3.46, 8.76, 45.52], [1.98, 10.43, 44.68], [3.45, 12.09, 43.82], [1.29, 8.76, 41.77], [4.14, 10.43, 40.92], [1.29, 12.09, 40.06], [3.46, 8.76, 38.01], [1.99, 10.4, 37.1], [3.43, 12.1, 36.3], [1.46, 8.68, 33.73], [4.51, 10.52, 33.04], [1.77, 12.27, 32.58], [3.39, 13.65, 53.17], [1.97, 0.35, 52.38], [3.41, 2.0, 51.47], [1.26, 13.75, 49.28], [4.14, 0.43, 48.43], [1.29, 2.1, 47.57], [3.46, 13.76, 45.52], [1.98, 0.43, 44.68], [3.45, 2.1, 43.82], [1.29, 13.76, 41.77], [4.14, 0.43, 40.92], [1.29, 2.1, 40.06], [3.46, 13.76, 38.01], [1.97, 0.43, 37.19], [3.39, 2.11, 36.3], [1.36, 13.88, 34.25], [4.22, 0.45, 33.3], [1.24, 2.25, 32.53], [3.39, 3.65, 53.17], [1.97, 5.35, 52.38], [3.41, 7.0, 51.47], [1.26, 3.75, 49.28], [4.14, 5.43, 48.43], [1.29, 7.09, 47.57], [3.46, 3.76, 45.52], [1.98, 5.43, 44.68], [3.45, 7.09, 43.82], [1.29, 3.76, 41.77], [4.14, 5.43, 40.92], [1.29, 7.09, 40.06], [3.46, 3.76, 38.01], [2.02, 5.45, 37.15], [3.48, 7.12, 36.3], [1.02, 3.92, 34.22], [3.84, 5.47, 33.3], [1.01, 7.03, 32.09], [7.72, 8.65, 53.17], [6.3, 10.35, 52.38], [7.74, 12.0, 51.47], [5.59, 8.75, 49.28], [8.47, 10.43, 48.43], [5.62, 12.09, 47.57], [7.78, 8.76, 45.52], [6.31, 10.43, 44.68], [7.78, 12.09, 43.82], [5.62, 8.76, 41.77], [8.47, 10.43, 40.92], [5.62, 12.09, 40.06], [7.78, 8.76, 38.01], [6.32, 10.4, 37.09], [7.77, 12.1, 36.3], [5.89, 8.69, 33.78], [0.16, 10.52, 32.92], [5.94, 12.31, 32.48], [7.72, 13.65, 53.17], [6.3, 0.35, 52.38], [7.74, 2.0, 51.47], [5.59, 13.75, 49.28], [8.47, 0.43, 48.43], [5.62, 2.1, 47.57], [7.78, 13.76, 45.52], [6.31, 0.43, 44.68], [7.78, 2.1, 43.82], [5.62, 13.76, 41.77], [8.47, 0.43, 40.92], [5.62, 2.1, 40.06], [7.78, 13.76, 38.01], [6.29, 0.43, 37.19], [7.71, 2.11, 36.3], [5.7, 13.85, 34.26], [8.54, 0.45, 33.24], [5.6, 2.24, 32.59], [7.72, 3.65, 53.17], [6.3, 5.35, 52.38], [7.74, 7.0, 51.47], [5.59, 3.75, 49.28], [8.47, 5.43, 48.43], [5.62, 7.09, 47.57], [7.78, 3.76, 45.52], [6.31, 5.43, 44.68], [7.78, 7.09, 43.82], [5.62, 3.76, 41.77], [8.47, 5.43, 40.92], [5.62, 7.09, 40.06], [7.78, 3.76, 38.01], [6.35, 5.45, 37.16], [7.82, 7.11, 36.32], [5.36, 3.93, 34.25], [8.24, 5.52, 33.26], [5.19, 7.09, 32.19]], "relaxed_positions_A": [[6.49, 3.73, 7.31], [6.5, 1.34, 8.34], [4.42, 4.94, 8.34], [2.17, 1.25, 8.1], [8.56, 4.95, 8.32], [2.17, 6.24, 9.0], [4.15, 2.38, 9.31], [6.49, 6.46, 9.31], [0.19, 2.4, 9.31], [2.16, 6.25, 11.72], [4.32, 2.49, 11.93], [6.49, 6.26, 11.93], [0.01, 2.49, 11.93], [6.49, 1.25, 12.73], [4.33, 5.0, 12.73], [2.16, 1.25, 12.73], [0.0, 5.0, 12.73], [6.49, 1.25, 15.38], [4.33, 5.0, 15.38], [2.16, 1.25, 15.38], [0.0, 5.0, 15.38], [2.16, 6.25, 16.26], [4.33, 2.5, 16.26], [6.49, 6.25, 16.26], [0.0, 2.5, 16.26], [2.16, 6.25, 18.91], [4.33, 2.5, 18.91], [6.49, 6.25, 18.91], [0.0, 2.5, 18.91], [6.49, 1.25, 19.78], [4.33, 5.0, 19.78], [2.16, 1.25, 19.78], [0.0, 5.0, 19.78], [6.49, 1.25, 22.43], [4.33, 5.0, 22.43], [2.16, 1.25, 22.43], [0.0, 5.0, 22.43], [2.16, 6.25, 23.31], [4.33, 2.5, 23.31], [6.49, 6.25, 23.31], [0.0, 2.5, 23.31], [2.19, 6.28, 25.92], [4.36, 2.5, 25.97], [6.51, 6.24, 25.98], [8.65, 2.51, 25.97], [6.51, 1.2, 26.89], [4.3, 5.01, 26.86], [2.18, 1.24, 26.77], [0.07, 5.02, 26.83], [6.57, 0.98, 29.53], [4.14, 5.09, 29.51], [2.21, 1.21, 29.46], [0.27, 5.12, 29.48], [4.52, 2.55, 29.69], [6.54, 6.04, 29.57], [8.57, 2.58, 29.72], [2.16, 11.23, 7.31], [2.17, 8.84, 8.34], [0.09, 12.44, 8.34], [6.5, 8.74, 8.1], [4.24, 12.45, 8.32], [6.5, 13.73, 9.0], [8.48, 9.88, 9.31], [2.16, 13.95, 9.31], [4.52, 9.9, 9.31], [6.49, 13.74, 11.72], [8.65, 9.99, 11.93], [2.16, 13.75, 11.93], [4.34, 9.99, 11.93], [2.16, 8.75, 12.73], [8.66, 12.5, 12.73], [6.49, 8.75, 12.73], [4.33, 12.5, 12.73], [2.16, 8.75, 15.38], [8.66, 12.5, 15.38], [6.49, 8.75, 15.38], [4.33, 12.5, 15.38], [6.49, 13.74, 16.26], [8.66, 10.0, 16.26], [2.16, 13.74, 16.26], [4.33, 10.0, 16.26], [6.49, 13.74, 18.91], [8.66, 10.0, 18.91], [2.16, 13.74, 18.91], [4.33, 10.0, 18.91], [2.16, 8.75, 19.78], [8.66, 12.5, 19.78], [6.49, 8.75, 19.78], [4.33, 12.5, 19.78], [2.16, 8.75, 22.43], [8.66, 12.5, 22.43], [6.49, 8.75, 22.43], [4.33, 12.5, 22.43], [6.49, 13.74, 23.31], [8.66, 10.0, 23.31], [2.16, 13.74, 23.31], [4.33, 10.0, 23.31], [6.43, 13.75, 25.9], [0.03, 9.98, 25.96], [2.09, 13.71, 25.96], [4.32, 9.98, 25.96], [2.18, 8.73, 26.93], [8.54, 12.48, 26.83], [6.5, 8.77, 26.81], [4.29, 12.49, 26.83], [2.2, 8.61, 29.58], [8.28, 12.63, 29.45], [6.53, 8.76, 29.5], [4.44, 12.68, 29.45], [0.14, 10.14, 29.84], [2.02, 13.52, 29.59], [4.26, 10.14, 29.85], [3.4, 8.67, 53.11], [1.98, 10.37, 52.32], [3.42, 12.02, 51.41], [1.27, 8.77, 49.22], [4.15, 10.45, 48.37], [1.3, 12.11, 47.51], [3.47, 8.78, 45.46], [1.99, 10.45, 44.62], [3.47, 12.11, 43.76], [1.3, 8.78, 41.71], [4.15, 10.45, 40.86], [1.3, 12.11, 40.0], [3.47, 8.78, 37.95], [1.98, 10.43, 37.07], [3.46, 12.11, 36.24], [1.45, 8.67, 33.77], [4.46, 10.51, 33.08], [1.72, 12.26, 32.57], [3.4, 13.67, 53.11], [1.98, 0.37, 52.32], [3.42, 2.02, 51.41], [1.27, 13.76, 49.22], [4.15, 0.45, 48.37], [1.3, 2.11, 47.51], [3.47, 13.77, 45.46], [1.99, 0.45, 44.62], [3.47, 2.11, 43.76], [1.3, 13.77, 41.71], [4.15, 0.45, 40.86], [1.3, 2.11, 40.0], [3.47, 13.77, 37.95], [1.97, 0.45, 37.15], [3.41, 2.11, 36.24], [1.36, 13.86, 34.27], [4.21, 0.45, 33.32], [1.26, 2.24, 32.54], [3.4, 3.67, 53.11], [1.98, 5.37, 52.32], [3.42, 7.02, 51.41], [1.27, 3.77, 49.22], [4.15, 5.45, 48.37], [1.3, 7.11, 47.51], [3.47, 3.78, 45.46], [1.99, 5.45, 44.62], [3.47, 7.11, 43.76], [1.3, 3.78, 41.71], [4.15, 5.45, 40.86], [1.3, 7.11, 40.0], [3.47, 3.78, 37.95], [2.02, 5.47, 37.12], [3.49, 7.13, 36.24], [1.06, 3.9, 34.26], [3.88, 5.46, 33.36], [1.03, 7.01, 32.11], [7.73, 8.67, 53.11], [6.31, 10.37, 52.32], [7.75, 12.02, 51.41], [5.6, 8.77, 49.22], [8.48, 10.45, 48.37], [5.63, 12.11, 47.51], [7.8, 8.78, 45.46], [6.32, 10.45, 44.62], [7.8, 12.11, 43.76], [5.63, 8.78, 41.71], [8.48, 10.45, 40.86], [5.63, 12.11, 40.0], [7.8, 8.78, 37.95], [6.31, 10.43, 37.06], [7.79, 12.1, 36.24], [5.84, 8.67, 33.82], [0.12, 10.52, 32.99], [5.92, 12.28, 32.51], [7.73, 13.67, 53.11], [6.31, 0.37, 52.32], [7.75, 2.02, 51.41], [5.6, 13.76, 49.22], [8.48, 0.45, 48.37], [5.63, 2.11, 47.51], [7.8, 13.77, 45.46], [6.32, 0.45, 44.62], [7.8, 2.11, 43.76], [5.63, 13.77, 41.71], [8.48, 0.45, 40.86], [5.63, 2.11, 40.0], [7.8, 13.77, 37.95], [6.29, 0.45, 37.16], [7.74, 2.11, 36.24], [5.71, 13.84, 34.28], [8.54, 0.45, 33.27], [5.6, 2.23, 32.58], [7.73, 3.67, 53.11], [6.31, 5.37, 52.32], [7.75, 7.02, 51.41], [5.6, 3.77, 49.22], [8.48, 5.45, 48.37], [5.63, 7.11, 47.51], [7.8, 3.78, 45.46], [6.32, 5.45, 44.62], [7.8, 7.11, 43.76], [5.63, 3.78, 41.71], [8.48, 5.45, 40.86], [5.63, 7.11, 40.0], [7.8, 3.78, 37.95], [6.35, 5.47, 37.12], [7.83, 7.13, 36.25], [5.4, 3.91, 34.29], [8.25, 5.49, 33.29], [5.23, 7.05, 32.19]], "largest_force_eV_per_A": 0.06}, "notes_on_the_results": {"warnings": ["The slab of CdSe carries a field, by which its levels are put 0.19 eV higher at the interface than in its middle. The values are less sure for that.", "CdSe's bare levels, and so the dipole, are those of its partly filled plane, and may be far from a real surface's. So may the line-up, where the crystals hardly bond."]}, "run_times": ["structure search with the learned potential PET-MAD and D3 (220 atoms): 748 s on 16 vCPUs (AMD EPYC).", "r²SCAN+rVV10 potentials and edges of a bulk crystal in our DFT code, 2 runs (3 to 4 atoms): 6 to 14 s each on 16 vCPUs (AMD EPYC, Intel Xeon).", "HSE06 band edges of a bulk crystal in our DFT code, 2 runs (3 to 4 atoms): 12 to 26 s each on 16 vCPUs (AMD EPYC, Intel Xeon).", "r²SCAN+rVV10 relaxation of a slab in our DFT code, 5 runs (108 to 220 atoms): 245 to 1,561 s each on 16 vCPUs (AMD EPYC, Intel Xeon).", "r²SCAN+rVV10 single point of a slab in our DFT code, 2 runs (220 atoms): 455 to 668 s each on 60 vCPUs (AMD EPYC, Intel Xeon).", "r²SCAN+rVV10 single point of a slab in our DFT code, 3 runs (108 to 112 atoms): 82 to 331 s each on 16 vCPUs (AMD EPYC)."]}